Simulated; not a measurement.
{"material": "Pnma BaCu₂S₂(101) on Fd-3m Ge(111)", "family": "junctions of semiconductors and insulators", "design": {"substrate": "Ge", "film": "BaCu2S2", "fit": 1}, "method": "One abrupt interface between two stoichiometric slabs in vacuum, at 0 K, with the film strained to the substrate. Indices are on the axes of each space group's standard setting. Each crystal was relaxed beforehand in r²SCAN+rVV10 in VASP. The learned potential PET-MAD ranked its faces and endings, and with D3 chose the arrangement, and but for magnetic metals and some other magnets set the film's thinning and inner displacements and each slab's far face, which DFT holds as they are. r²SCAN+rVV10 in our DFT code (PAW, 480 eV, dipole correction) relaxed up to 6 Å on each side of the interface, and the same atoms of each slab alone, for up to three pairs of endings. The values are those of the pair with the highest work of separation less the cost of its two cuts, which is the potential's less what the bare slabs gain in DFT. Band edges are those of the unstrained bulk crystals in HSE06, plus any spin–orbit shift from r²SCAN in VASP, lined up by the atoms' potentials in each slab's middle, and followed to the interface along any field there.", "check_against_measurements": {"summary": "The valence offsets were compared with published measurements on 103 pairs, whatever face was measured, and the conduction offsets on 40, many of them derived from measured gaps. They were 0.91 and 0.93 eV off (root mean square). Half of the valence offsets were within 0.38 eV, but 19 missed by over 1 eV, and the worst by 3.9 eV. Sorted afterwards, those with a face that is said to be made neutral by a partly filled plane, or with a warning of a field, did no better than predicting no change, and those with a gap of over 6 eV were about 1.2 eV off. The work and the dipole are unchecked. About a fifth of the library was added after this comparison: most of its magnets, ordered alloys and semimetals, every crystal of over 24 atoms, and those with Pr, Nd or a noble gas.", "properties": {"valence offset": {"bar": "missed, with a mean error in a change of 0.92 eV, against a bar of 0.35 and 1.76 for predicting no change", "least_change_taken_as_resolved": "0.95 eV"}, "conduction offset": {"bar": "missed, with a mean error in a change of 0.70 eV, against a bar of 0.35 and 1.42 for predicting no change", "least_change_taken_as_resolved": "0.95 eV"}}}, "known_limit": "Our DFT code often warns that a k-mesh, which is shifted off Γ, lacks the crystal's symmetry. For 107 bulk crystals with that warning, the HSE06 gaps were within 0.1 eV of VASP's. Its effect on the slabs is untested.", "warnings": ["Nothing tests how far the two crystals would react in time, or whether this interface could be grown. Other faces, endings or oxygen contents can give very different values."], "substrate": {"formula": "Ge", "space_group": "Fd-3m", "lattice_lengths_A": [5.658, 5.658, 5.658], "face": "(111)", "cells_in_the_ending": 1, "outer_planes_before_relaxing": "Ge, Ge at 0.8 Å", "hse06_gap_eV": 0.67, "r2scan_rvv10_gap_without_spin_orbit_coupling_eV": 0.44, "spin_orbit_coupling_included": true, "bare_ionisation_energy_eV": 4.84, "bare_electron_affinity_eV": 4.17}, "film": {"formula": "BaCu2S2", "space_group": "Pnma", "lattice_lengths_A": [9.189, 4.003, 10.32], "face": "(101)", "cells_in_the_ending": 1, "outer_planes_before_relaxing": "CuS, S at 0.6 Å, BaCu at 0.9 Å, BaCu at 1.8 Å", "on_the_relaxed_bare_face": "each element's outermost atom lies at a depth of 0.0 Å for S, 0.6 Å for Cu and 0.9 Å for Ba", "note": "The lattice lengths are the unstrained crystal's, and the bare levels the strained film's.", "hse06_gap_eV": 2.03, "r2scan_rvv10_gap_without_spin_orbit_coupling_eV": 1.29, "spin_orbit_coupling_included": true, "bare_ionisation_energy_eV": 5.04, "bare_electron_affinity_eV": 3.01}, "fit": "1 cell of BaCu₂S₂(101) on 4 of Ge(111), with [010] along [10-1], in 55.4 Å² and 140 atoms; the film is strained by +0.3% and −0.1% in the plane and −0.1% along its normal", "values": {"valence_offset_eV": -1.02, "conduction_offset_eV": 0.34, "work_of_separation_J_per_m2": 1.55, "shortest_distance_across_A": 2.35, "interface_dipole_eV": -0.82, "alignment": "straddling (type I), with the lower conduction edge in Ge and the higher valence edge in Ge"}, "standard_errors": {}, "definitions": {"valence_offset_eV": "The film's valence edge less the substrate's.", "conduction_offset_eV": "The film's conduction edge less the substrate's.", "work_of_separation_J_per_m2": "The energy to part the interface into two relaxed slabs, with the film still strained.", "shortest_distance_across_A": "The shortest distance between an atom of the substrate and one of the film.", "interface_dipole_eV": "How far joining raises the film's levels against the substrate's, from where a common vacuum level puts them."}, "search": ["the learned potential PET-MAD, with D3's dispersion, relaxed 48 placings of 3 pairs of endings, and has a work of separation of 1.51 J/m² for this one", "Ge ends, before relaxing and in one cell of its face, in Ge, Ge at 0.8 Å", "BaCu₂S₂ ends, before relaxing and in one cell of its face, in CuS, S at 0.6 Å, BaCu at 0.9 Å, BaCu at 1.8 Å", "the far face of Ge, away from the interface, is capped with hydrogen, which the count of atoms includes"], "other_endings": ["in the same DFT with BaCu₂S₂ ending in S₂, BaCu at 0.6 Å, Cu at 1.0 Å, Cu at 1.5 Å, which ranks 0.12 J/m² behind: valence offset −1.06 eV, conduction offset +0.30 eV, dipole −1.08 eV and work of separation 1.44 J/m², with a bare ionisation energy of 4.81 eV for BaCu₂S₂ and S–Ge nearest across (its joined cell's furthest atom, of Cu, moved 0.58 Å)", "in the same DFT with BaCu₂S₂ ending in S, BaCu at 1.2 Å, CuS at 2.1 Å, S₂ at 3.1 Å, which ranks 0.26 J/m² behind: valence offset −0.74 eV, conduction offset +0.62 eV, dipole −0.46 eV and work of separation 1.33 J/m², with a bare ionisation energy of 5.12 eV for BaCu₂S₂ and S–Ge nearest across (its joined cell's furthest atom, of Cu, moved 1.89 Å; less sure, for a field in a slab, next to no gap in the joined cell, a rearranged joined cell and the start of a reaction or of mixing)"], "bonding": "shortest distance across 2.35 Å (S–Ge, the film's atom first); contacts within 1.17 times their covalent radii and 0.7 Å of both atoms' shortest: S–Ge 3.6 per nm² at 2.35–2.37 Å, Cu–Ge 3.6 per nm² at 2.37–2.38 Å", "structure": {"cell_A": [[4.001, 0.0, 0.0], [0.0, 13.859, 0.0], [0.0, 0.0, 64.0]], "symbols": "Ge Ge Ge Ge Ge Ge Ge Ge Ge Ge Ge Ge Ge Ge H Ge Ge Ge Ge Ge Ge Ge Ge Ge Ge Ge Ge Ge Ge H Ge Ge Ge Ge Ge Ge Ge Ge Ge Ge Ge Ge Ge Ge H Ge Ge Ge Ge Ge Ge Ge Ge Ge Ge Ge Ge Ge Ge H S S Cu Ba Cu Cu Ba Cu S S S Cu S Ba Cu Cu Ba S Cu S S S Cu Ba Cu Cu Ba Cu S S S Cu S Ba Cu Cu Ba S Cu S S S Cu Ba Cu Cu Ba Cu S S S Cu S Ba Cu Cu Ba S Cu S S S Cu Ba Cu Cu Ba Cu S S S Cu S Ba Cu Cu Ba S Cu S", "substrate_atoms": 60, "positions_from_the_learned_potential_A": [[2.01, 1.16, 8.41], [0.01, 2.31, 9.19], [0.01, 2.31, 11.64], [0.01, 0.0, 12.46], [0.0, 0.0, 14.91], [2.0, 1.15, 15.72], [2.0, 1.15, 18.17], [0.0, 2.31, 18.99], [0.0, 2.31, 21.44], [0.0, 0.0, 22.26], [0.0, 13.85, 24.71], [2.02, 1.16, 25.53], [2.05, 1.13, 27.97], [0.08, 2.36, 28.71], [2.01, 1.16, 6.87], [0.01, 4.62, 8.41], [2.01, 5.78, 9.19], [2.01, 5.78, 11.64], [2.01, 3.47, 12.46], [2.0, 3.46, 14.91], [4.0, 4.62, 15.72], [4.0, 4.62, 18.17], [2.0, 5.77, 18.99], [2.0, 5.77, 21.44], [2.0, 3.46, 22.26], [2.03, 3.48, 24.74], [0.03, 4.63, 25.6], [0.07, 4.74, 28.09], [2.09, 5.83, 29.04], [0.01, 4.62, 6.87], [2.01, 8.09, 8.41], [0.01, 9.24, 9.19], [0.01, 9.24, 11.64], [0.01, 6.93, 12.46], [0.0, 6.93, 14.91], [2.0, 8.08, 15.72], [2.0, 8.08, 18.17], [0.0, 9.24, 18.99], [0.0, 9.24, 21.44], [0.0, 6.93, 22.26], [0.01, 6.9, 24.67], [2.01, 8.08, 25.41], [2.07, 7.99, 27.81], [0.06, 9.24, 28.5], [2.01, 8.09, 6.87], [0.01, 11.55, 8.41], [2.01, 12.71, 9.19], [2.01, 12.7, 11.64], [2.01, 10.39, 12.46], [2.0, 10.39, 14.91], [4.0, 11.55, 15.72], [4.0, 11.55, 18.17], [2.0, 12.7, 18.99], [2.0, 12.7, 21.44], [2.0, 10.39, 22.26], [1.92, 10.42, 24.72], [3.9, 11.56, 25.6], [3.78, 11.7, 28.09], [1.71, 12.84, 29.11], [0.01, 11.55, 6.87], [2.46, 8.09, 57.13], [0.45, 1.76, 56.79], [0.45, 7.2, 56.58], [2.45, 4.19, 56.43], [0.45, 13.56, 55.84], [2.45, 1.23, 55.65], [0.45, 10.14, 55.41], [2.46, 7.36, 54.93], [2.45, 12.62, 55.02], [0.45, 5.9, 54.62], [2.45, 2.67, 53.76], [0.45, 3.83, 53.6], [2.45, 8.99, 53.28], [0.45, 0.53, 52.85], [2.46, 11.53, 52.91], [0.45, 8.94, 52.09], [2.45, 6.14, 52.05], [0.45, 11.53, 51.68], [2.45, 2.79, 51.31], [0.45, 3.98, 51.11], [2.45, 0.65, 50.32], [0.45, 7.77, 50.06], [0.45, 13.14, 49.91], [2.45, 10.35, 49.64], [0.45, 5.5, 49.29], [2.45, 7.28, 48.79], [0.45, 2.43, 48.46], [2.45, 13.49, 48.18], [2.46, 5.0, 48.03], [0.45, 12.13, 47.77], [2.45, 8.8, 46.97], [0.46, 9.99, 46.78], [2.45, 1.25, 46.41], [0.46, 6.64, 46.04], [2.46, 3.84, 46.0], [0.45, 1.21, 45.24], [2.45, 12.26, 45.19], [0.45, 3.8, 44.82], [2.45, 8.92, 44.45], [0.45, 10.11, 44.26], [2.45, 6.78, 43.46], [0.45, 0.04, 43.2], [0.45, 5.41, 43.05], [2.45, 2.62, 42.78], [0.45, 11.63, 42.44], [2.45, 13.41, 41.94], [0.45, 8.55, 41.6], [2.45, 5.75, 41.32], [2.46, 11.13, 41.17], [0.45, 4.4, 40.91], [2.45, 1.07, 40.12], [0.46, 2.26, 39.93], [2.45, 7.37, 39.55], [0.46, 12.77, 39.19], [2.46, 9.97, 39.14], [0.45, 7.34, 38.38], [2.45, 4.53, 38.33], [0.45, 9.93, 37.97], [2.45, 1.19, 37.59], [0.45, 2.37, 37.4], [2.45, 12.91, 36.6], [0.45, 6.17, 36.34], [0.45, 11.54, 36.2], [2.45, 8.75, 35.92], [0.43, 3.91, 35.55], [2.43, 5.58, 35.09], [0.56, 0.82, 34.76], [2.49, 11.93, 34.48], [2.41, 3.38, 34.18], [0.45, 10.51, 34.08], [2.39, 7.15, 33.29], [0.4, 8.33, 33.26], [2.7, 13.5, 32.73], [0.35, 4.97, 32.19], [2.37, 2.03, 32.17], [0.89, 13.7, 31.3], [2.36, 10.73, 31.56], [0.34, 2.14, 31.01], [2.26, 7.26, 30.93], [0.26, 8.55, 30.72]], "relaxed_positions_A": [[2.01, 1.16, 8.41], [0.01, 2.31, 9.19], [0.01, 2.31, 11.64], [0.01, 0.0, 12.46], [0.0, 0.0, 14.91], [2.0, 1.15, 15.72], [2.0, 1.15, 18.17], [0.0, 2.31, 18.99], [0.0, 2.31, 21.44], [0.0, 0.0, 22.26], [0.02, 13.86, 24.71], [2.03, 1.18, 25.51], [2.07, 1.17, 27.95], [0.09, 2.39, 28.7], [2.01, 1.16, 6.87], [0.01, 4.62, 8.41], [2.01, 5.78, 9.19], [2.01, 5.78, 11.64], [2.01, 3.47, 12.46], [2.0, 3.46, 14.91], [4.0, 4.62, 15.72], [4.0, 4.62, 18.17], [2.0, 5.77, 18.99], [2.0, 5.77, 21.44], [2.0, 3.46, 22.26], [2.03, 3.49, 24.73], [0.03, 4.64, 25.59], [0.08, 4.77, 28.08], [2.1, 5.85, 29.06], [0.01, 4.62, 6.87], [2.01, 8.09, 8.41], [0.01, 9.24, 9.19], [0.01, 9.24, 11.64], [0.01, 6.93, 12.46], [0.0, 6.93, 14.91], [2.0, 8.08, 15.72], [2.0, 8.08, 18.17], [0.0, 9.24, 18.99], [0.0, 9.24, 21.44], [0.0, 6.93, 22.26], [0.02, 6.91, 24.68], [2.02, 8.09, 25.41], [2.07, 8.01, 27.83], [0.07, 9.25, 28.51], [2.01, 8.09, 6.87], [0.01, 11.55, 8.41], [2.01, 12.71, 9.19], [2.01, 12.7, 11.64], [2.01, 10.39, 12.46], [2.0, 10.39, 14.91], [4.0, 11.55, 15.72], [4.0, 11.55, 18.17], [2.0, 12.7, 18.99], [2.0, 12.7, 21.44], [2.0, 10.39, 22.26], [1.94, 10.42, 24.71], [3.93, 11.56, 25.58], [3.85, 11.7, 28.06], [1.8, 12.84, 29.03], [0.01, 11.55, 6.87], [2.4, 8.06, 57.18], [0.39, 1.73, 56.85], [0.4, 7.17, 56.63], [2.4, 4.15, 56.48], [0.39, 13.53, 55.9], [2.39, 1.2, 55.7], [0.4, 10.1, 55.46], [2.4, 7.33, 54.98], [2.4, 12.59, 55.07], [0.4, 5.86, 54.67], [2.4, 2.63, 53.81], [0.4, 3.8, 53.66], [2.4, 8.96, 53.33], [0.4, 0.5, 52.9], [2.4, 11.5, 52.97], [0.4, 8.91, 52.15], [2.4, 6.1, 52.1], [0.4, 11.5, 51.73], [2.4, 2.76, 51.36], [0.4, 3.95, 51.17], [2.4, 0.62, 50.37], [0.39, 7.74, 50.11], [0.39, 13.11, 49.96], [2.4, 10.32, 49.69], [0.4, 5.47, 49.35], [2.39, 7.25, 48.85], [0.4, 2.39, 48.51], [2.4, 13.45, 48.23], [2.4, 4.97, 48.08], [0.4, 12.1, 47.82], [2.4, 8.77, 47.03], [0.4, 9.96, 46.84], [2.4, 1.21, 46.46], [0.4, 6.61, 46.1], [2.4, 3.81, 46.05], [0.4, 1.18, 45.29], [2.4, 12.23, 45.24], [0.4, 3.77, 44.87], [2.4, 8.89, 44.5], [0.4, 10.07, 44.31], [2.4, 6.75, 43.51], [0.39, 0.01, 43.25], [0.39, 5.38, 43.11], [2.4, 2.59, 42.83], [0.4, 11.6, 42.49], [2.39, 13.37, 41.99], [0.4, 8.52, 41.65], [2.4, 5.72, 41.37], [2.4, 11.1, 41.22], [0.4, 4.37, 40.97], [2.4, 1.04, 40.17], [0.4, 2.22, 39.98], [2.4, 7.34, 39.6], [0.4, 12.74, 39.24], [2.4, 9.93, 39.19], [0.4, 7.31, 38.43], [2.4, 4.5, 38.38], [0.4, 9.9, 38.02], [2.4, 1.16, 37.65], [0.4, 2.34, 37.45], [2.4, 12.87, 36.66], [0.39, 6.14, 36.4], [0.39, 11.51, 36.25], [2.4, 8.72, 35.98], [0.38, 3.91, 35.59], [2.38, 5.54, 35.09], [0.48, 0.79, 34.78], [2.4, 11.86, 34.56], [2.38, 3.35, 34.22], [0.4, 10.49, 34.12], [2.36, 7.14, 33.33], [0.37, 8.33, 33.28], [2.57, 13.46, 32.86], [0.33, 4.98, 32.2], [2.39, 2.05, 32.18], [1.24, 13.87, 31.1], [2.35, 10.75, 31.58], [0.34, 2.11, 31.02], [2.25, 7.28, 30.95], [0.26, 8.55, 30.77]], "largest_force_eV_per_A": 0.045}, "run_times": ["structure search with the learned potential PET-MAD and D3 (140 atoms): 226 s on 16 vCPUs (Intel Xeon).", "r²SCAN+rVV10 potentials and edges of a bulk crystal in our DFT code, 2 runs (2 to 20 atoms): 3 to 8 s each on 16 vCPUs (AMD EPYC).", "HSE06 band edges of a bulk crystal in our DFT code (2 atoms): 4 s on 16 vCPUs (AMD EPYC).", "HSE06 band edges of a bulk crystal in our DFT code (20 atoms): 9 s on 60 vCPUs (AMD EPYC).", "r²SCAN+rVV10 relaxation of a slab in our DFT code, 7 runs (60 to 140 atoms): 136 to 939 s each on 16 vCPUs (AMD EPYC).", "r²SCAN+rVV10 single point of a slab in our DFT code, 7 runs (60 to 140 atoms): 56 to 361 s each on 16 vCPUs (AMD EPYC)."]}